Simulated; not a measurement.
{"formula": "Fr2PbF4", "space_group": "I4/mmm", "property": "electric field gradients and quadrupole couplings", "method": {"name": "r²SCAN", "program": "dft", "known_error": "In our tests on 74 crystals, 83 quadrupole couplings of various elements lay typically 10% from the measured ones, and within 25% four times in five, though small ones can be far off."}, "notes": ["The gradients are for atoms at rest. Vzz is the tensor's principal value of largest size. A site's number counts its element's sites in the structure's order.", "Spin–orbit coupling is left out, which can move the gradients at and beside Pb. In our tests it moved some heavy elements' by next to nothing, and Bi's in Bi₂Se₃ by over half.", "We haven't compared a gradient at Fr and Pb with measurement, so the known error doesn't cover it.", "The remaining notes are on the crystal's structure and ground state.", "Nearly all the compounds of Fr from which the hull is built are copies of like elements' compounds, so a missing competing phase is likelier than usual.", "Without spin–orbit coupling, the gap in r²SCAN of a halide of Tl or Pb is typically about 10% too narrow.", "With spin–orbit coupling a gap in r²SCAN is usually too narrow, so it needn't be nearer the real one than the gap without."], "structure": {"cell": {"a": 4.838, "c": 15.285}, "sites": [["Fr", "4e", 0, 0, 0.3526], ["Pb", "2a", 0, 0, 0], ["F", "4c", 0, 0.5, 0], ["F", "4e", 0, 0, 0.1592]], "relaxed_in": "r²SCAN", "starting_structure": "a guess, made by putting other elements into another crystal's structure, with its cell estimated from like compounds, by learned potentials and a fit to DFT's volumes"}, "values": {"sites": {"Fr": {"Vzz_1e21_V_per_m2": -10.7, "asymmetry": 0.0}, "Pb": {"Vzz_1e21_V_per_m2": -5.54, "asymmetry": 0.0}, "F1": {"Vzz_1e21_V_per_m2": 3.92, "asymmetry": 0.08, "Vzz_axis": "at right angles to c (towards a neighbouring Pb)"}, "F2": {"Vzz_1e21_V_per_m2": 1.62, "asymmetry": 0.0, "Vzz_axis": "along c (towards a neighbouring Pb)"}}}, "ground_state": {"method": "r²SCAN", "program": "dft", "energy_above_hull_meV_per_atom": 3, "magnetic_order": "none"}, "notes_on_the_results": {"notes": ["By Löwdin's projections, F1's p orbital along the axis of Vzz holds 1.82 electrons, and the two across it 1.94 each on average; F2's p orbital along the axis of Vzz holds 1.88 electrons, and the two across it 1.95 each on average. These counts move charge from anions to cations, so they compare only between sites with like neighbours, and to about 0.03 electron. In our tests an imbalance of under 0.2 electron followed the gradient poorly."]}, "run_times": {"this_property": ["r²SCAN single point with electric field gradients (7 atoms, 243 k-points): 11 s on 4 vCPUs (Intel Xeon).", "r²SCAN single point (7 atoms, 243 k-points): 11 s on 4 vCPUs (Intel Xeon).", "Together these used 88 vCPU-seconds."]}}